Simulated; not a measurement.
{"formula": "Hf3Mo2Ga3", "space_group": "P6_3/mcm", "property": "plasma frequency and Fermi velocity", "method": {"name": "r²SCAN", "program": "The DFT code and BoltzTraP2 26.3.1", "known_error": "In our tests on 28 metals, its plasma frequencies missed the measured ones by 13% in the median and were mostly too high, most of all in the magnets Fe and FeSn, at 1.7 and 2.6 times the measured."}, "caution": "Some of these results are doubtful; see the notes after them.", "values": {"plasma_frequency_eV": null, "rms_fermi_velocity_1e5_m_per_s": null, "resistivity_times_mean_free_path_1e-16_ohm_m2": null}, "structure": {"cell": {"a": 7.811, "c": 5.288}, "sites": [["Hf", "6g", 0.251, 0, 0.25], ["Mo", "4d", "1/3", "2/3", 0], ["Ga", "6g", 0.6011, 0, 0.25]], "relaxed_in": "r²SCAN", "starting_structure": "a guess, made by putting other elements into another crystal's structure, and relaxing or resizing it with learned potentials"}, "ground_state": {"method": "r²SCAN", "program": "dft", "energy_above_hull_meV_per_atom": 0, "magnetic_order": "none"}, "notes_on_the_results": {"notes": ["The sums over the Fermi surface are at 300 K, without spin–orbit coupling. The plasma frequency is Drude's, unscreened. All electrons are taken to have one mean free path λ, which isn't calculated. Correlations that make electrons heavier are left out. The figures below failed a check, so they are only a guide, and aren't given as values.", "The plasma frequency is 2.18 eV in the ab plane and 2.58 along c, with a root mean square of 2.33. The root-mean-square velocity is 3.12 × 10⁵ m/s. On their own k-mesh, these sums have 0.37 states per eV and atom at the Fermi level.", "The resistivity times λ is 32.3 × 10⁻¹⁶ Ω m² in the ab plane and 29.5 along c, with a harmonic mean of 31.4.", "These figures fail our check of the slopes at some points, where the interpolated ones are about 7% too shallow."]}, "run_times": {"this_property": ["r²SCAN single point with band energies, 35 runs (16 atoms, 200 k-points): from 10 s (bands at 35 k-points) to 4.0 min (bands at 1,116 k-points) on 16 vCPUs, summing to 61 min.", "BoltzTraP2, band interpolation and Boltzmann transport, 6 runs (16 atoms): from 2 s (7 bands, 35 irreducible k-points) to 77 s (8 bands, 2,964 irreducible k-points) on 4 vCPUs (Intel Xeon), summing to 1.7 min.", "BoltzTraP2, band interpolation and Boltzmann transport, 2 runs (16 atoms, 8 bands): 6.1 min (7,812 irreducible k-points) and 26 min (16,192 irreducible k-points) on 32 vCPUs.", "Together these used 34 vCPU-hours."]}}